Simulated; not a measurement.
{"title": "Ordered monolayers of R–COOH (R = biphenyl-4-yl) on bare Ta(110)", "method": "Plane-wave PAW DFT in VASP 6.6.1, at 0 K with no vibrations. rev-vdW-DF2 relaxed the structures, and r²SCAN+rVV10, optB88-vdW and BEEF-vdW are single points on those. The three vdW-DFs use VASP's recommended PAW datasets at 500 eV, and r²SCAN+rVV10 harder ones at 600 eV. The single points have real-space projectors, a dipole correction and on a metal a finer mesh of k-points than the relaxations. Smearing is Gaussian, of 0.15 eV on a metal and otherwise 0.03, and energies are extrapolated to none. At each density, rigid molecules with extended chains were packed from random starts, the learned potential PET-MAD-S with D3 relaxed and varied the best of those, and DFT relaxed the lowest few. The free molecule is the lowest of up to four conformers, with its chain extended. A second search on the potential began from the lowest arrangements of the heads and their protons that it had found with ethyl tails.", "known_errors": "This kind of calculation missed our marks against measured monolayers, each of which was compared at its measured density, or else at the one with the lowest energy per molecule. For 33 layers the change of work function was off by 0.5 to 0.6 eV (69 to 87%, by the functional), mostly too negative, which is about as poor as guessing one value. Only 8 of those were measured from a clean face, and there rev-vdW-DF2 was off by 0.4 eV (56%). The tilts of 22 were off by 23° (109%), mostly too large. The thicknesses of 13 were off by 18%, and the densities of 18 by 19%, both mostly too small. The energies are unchecked. A second, harder search of 55 random layers found a packing over 0.1 eV lower for 3 of them, by up to 0.3 eV (16%). It moved their changes of work function, which depend strongly on the packing, by about 0.14 eV (12%) on average, and by up to 1.6 eV. Finer k-points moved 16 layers' energies by at most 0.02 eV (0.3% on average). The layer is a perfect crystal with at most three molecules in its cell, on a flat face. So small a cell can space the heads unevenly, which overstates a layer's crowding. A real layer has disordered chains, domains and pinholes, and may rebuild the face, as thiolates do on Cu, Ag and Au by binding adatoms. The search started from the stated form of the head, with acidic protons free to move, so another form may be lower. No barrier to forming the layer, or to its falling apart, was calculated. The energies leave out the entropy that a gas loses on binding, and any solvent, so they don't by themselves say which density forms. ", "face": {"name": "bare Ta(110)", "made": "The slab was cut from the bulk crystal, with 4 atomic layers. The lowest 2 are held at the bulk's places. It keeps the lattice constants of r²SCAN+rVV10, and was relaxed again in each layer's own cell."}, "molecule": {"formula": "C₁₃H₁₀O₂", "smiles": "OC(=O)c1ccc(cc1)c1ccccc1", "R": "biphenyl-4-yl"}, "equation": "R–COOH → RCOO* + ½ H₂", "notation": "* marks what is on the face, and a negative energy is downhill from the clean face and the gas. A tilt is from the face's normal, and the thickness runs from the clean face's highest atom to each molecule's highest, both other than H, and is averaged over the cell's molecules. The change of work function is that of the vacuum level over the face, against that under the slab.", "layers": [{"molecules_per_nm²": 5.21, "area_per_molecule_Å²": 19.2, "molecules_in_the_cell": 2, "k_points": "6×8", "energy_of_the_equation_per_molecule_eV": {"rev-vdW-DF2": -3.38, "r²SCAN+rVV10": -3.81, "optB88-vdW": -3.67, "BEEF-vdW": -2.38}, "energy_per_area_in_rev-vdW-DF2_eV_per_nm²": -17.6, "change_of_work_function_eV": {"rev-vdW-DF2": -1.54, "r²SCAN+rVV10": -1.67, "optB88-vdW": -1.47, "BEEF-vdW": -1.43}, "work_function_of_the_clean_slab_eV": {"rev-vdW-DF2": 5.02, "r²SCAN+rVV10": 5.02, "optB88-vdW": 4.99, "BEEF-vdW": 5.01}, "tilt_of_each_tail_degrees": [9, 7], "thickness_Å": 10.5, "each_molecule's_bonds_to_the_face_Å": ["O–Ta 2.11, C–Ta 2.15, O–Ta 2.19, O–Ta 2.22, O–Ta 2.27, O–Ta 2.30, O–Ta 2.74", "O–Ta 2.09, O–Ta 2.10, O–Ta 2.17, O–Ta 2.21, O–Ta 2.33, C–Ta 2.39, C–Ta 2.49, C–Ta 2.73"], "packings_relaxed_with_the_potential": 236, "DFT's_other_packings_above_it_eV_per_molecule": [0.1, 0.12], "notes_on_the_results": {"doubts": ["A carboxylate has bent over, and binds through its carbon too, with two single C–O bonds. Its dipole is unlike the upright form's."]}}, {"molecules_per_nm²": 4.35, "area_per_molecule_Å²": 23.0, "molecules_in_the_cell": 2, "k_points": "5×7", "energy_of_the_equation_per_molecule_eV": {"rev-vdW-DF2": -3.93, "r²SCAN+rVV10": -4.36, "optB88-vdW": -4.21, "BEEF-vdW": -3.23}, "energy_per_area_in_rev-vdW-DF2_eV_per_nm²": -17.1, "change_of_work_function_eV": {"rev-vdW-DF2": -1.22, "r²SCAN+rVV10": -1.35, "optB88-vdW": -1.15, "BEEF-vdW": -1.12}, "work_function_of_the_clean_slab_eV": {"rev-vdW-DF2": 4.98, "r²SCAN+rVV10": 5.0, "optB88-vdW": 4.99, "BEEF-vdW": 5.0}, "tilt_of_each_tail_degrees": [17, 16], "thickness_Å": 10.1, "each_molecule's_bonds_to_the_face_Å": ["O–Ta 2.09, O–Ta 2.13, O–Ta 2.15, O–Ta 2.18, C–Ta 2.33, C–Ta 2.54", "O–Ta 2.09, O–Ta 2.15, O–Ta 2.21, O–Ta 2.22, O–Ta 2.28, C–Ta 2.34, C–Ta 2.48, C–Ta 2.71"], "packings_relaxed_with_the_potential": 238, "DFT's_other_packings_above_it_eV_per_molecule": [0.0, 0.06, 0.19, 0.28], "notes_on_the_results": {"doubts": ["A carboxylate has bent over, and binds through its carbon too, with two single C–O bonds. Its dipole is unlike the upright form's."]}}, {"molecules_per_nm²": 3.72, "area_per_molecule_Å²": 26.8, "molecules_in_the_cell": 2, "k_points": "4×8", "energy_of_the_equation_per_molecule_eV": {"rev-vdW-DF2": -4.01, "r²SCAN+rVV10": -4.43, "optB88-vdW": -4.26, "BEEF-vdW": -3.39}, "energy_per_area_in_rev-vdW-DF2_eV_per_nm²": -14.9, "change_of_work_function_eV": {"rev-vdW-DF2": -1.27, "r²SCAN+rVV10": -1.42, "optB88-vdW": -1.22, "BEEF-vdW": -1.17}, "work_function_of_the_clean_slab_eV": {"rev-vdW-DF2": 4.99, "r²SCAN+rVV10": 5.01, "optB88-vdW": 4.99, "BEEF-vdW": 5.01}, "tilt_of_each_tail_degrees": [34, 24], "thickness_Å": 9.5, "each_molecule's_bonds_to_the_face_Å": ["O–Ta 2.10, O–Ta 2.20, O–Ta 2.22, O–Ta 2.27, O–Ta 2.29, C–Ta 2.31, C–Ta 2.44, C–Ta 2.71", "O–Ta 2.12, O–Ta 2.13, O–Ta 2.13, O–Ta 2.19, C–Ta 2.35, C–Ta 2.49, C–Ta 2.94"], "packings_relaxed_with_the_potential": 238, "DFT's_other_packings_above_it_eV_per_molecule": [0.02, 0.11], "notes_on_the_results": {"doubts": ["A carboxylate has bent over, and binds through its carbon too, with two single C–O bonds. Its dipole is unlike the upright form's."]}}], "between_the_densities": {"molecules_per_nm²_with_the_lowest_energy_per_molecule": {"rev-vdW-DF2": 3.72, "r²SCAN+rVV10": 3.72, "optB88-vdW": 3.72, "BEEF-vdW": 3.72}, "one_density_is_within_0.05_eV_of_the_lowest_in_every_method": true, "energy_of_each_added_molecule_eV": {"from 3.72 to 4.35 per nm²": {"rev-vdW-DF2": -3.5, "r²SCAN+rVV10": -4.0, "optB88-vdW": -3.9, "BEEF-vdW": -2.3}, "from 4.35 to 5.21 per nm²": {"rev-vdW-DF2": -0.6, "r²SCAN+rVV10": -1.0, "optB88-vdW": -1.0, "BEEF-vdW": 1.9}}, "note": "An added molecule's energy is a small difference between two layers, which magnifies their errors several times."}, "structure_of_one_layer": {"molecules_per_nm²": 4.35, "cell_Å": [[-0.0, 8.068, 0.0], [-5.705, 0.0, 0.0], [0.0, 0.0, 36.0]], "atoms_Å": ["Ta -1.90 1.34 1.00 held", "Ta -0.95 2.69 3.33 held", "Ta -0.04 4.03 5.64", "Ta -4.90 5.35 7.96", "Ta -2.85 4.03 1.00 held", "Ta -1.90 5.38 3.33 held", "Ta -0.94 6.73 5.70", "Ta 0.14 0.13 7.96", "Ta -3.80 6.72 1.00 held", "Ta -2.85 0.00 3.33 held", "Ta -1.88 1.36 5.64", "Ta -0.98 2.73 7.98", "Ta -4.75 1.34 1.00 held", "Ta -3.80 2.69 3.33 held", "Ta -2.90 4.01 5.64", "Ta -2.02 5.28 7.96", "Ta 0.00 4.03 1.00 held", "Ta -4.75 5.38 3.33 held", "Ta -3.78 6.71 5.70", "Ta -2.66 -0.00 7.99", "Ta -0.95 6.72 1.00 held", "Ta 0.00 0.00 3.33 held", "Ta -4.73 1.37 5.59", "Ta -3.88 2.61 7.97", "O -7.94 6.74 9.56", "C -6.73 7.43 9.82", "O -5.57 6.68 9.48", "C -6.66 7.97 11.21", "C -7.78 8.59 11.79", "C -7.74 9.03 13.10", "C -6.59 8.87 13.89", "C -5.47 8.28 13.30", "C -5.50 7.84 11.98", "C -6.58 9.29 15.31", "C -7.66 8.99 16.15", "C -7.64 9.34 17.50", "C -6.54 10.01 18.03", "C -5.45 10.32 17.21", "C -5.47 9.95 15.86", "H -8.69 8.74 11.20", "H -8.61 9.55 13.52", "H -4.57 8.12 13.89", "H -4.62 7.34 11.55", "H -8.51 8.43 15.75", "H -8.49 9.07 18.14", "H -6.52 10.30 19.09", "H -4.59 10.86 17.61", "H -4.62 10.21 15.22", "O -8.05 2.44 9.55", "C -7.99 3.84 9.78", "O -9.29 4.33 9.33", "C -7.68 4.22 11.19", "C -8.63 4.91 11.95", "C -8.37 5.23 13.28", "C -7.16 4.87 13.89", "C -6.20 4.20 13.11", "C -6.46 3.88 11.77", "C -6.94 5.19 15.32", "C -7.95 4.92 16.26", "C -7.77 5.25 17.60", "C -6.59 5.87 18.03", "C -5.59 6.14 17.10", "C -5.76 5.79 15.76", "H -9.58 5.20 11.49", "H -9.11 5.79 13.85", "H -5.25 3.90 13.55", "H -5.70 3.34 11.19", "H -8.87 4.43 15.94", "H -8.56 5.02 18.32", "H -6.47 6.15 19.08", "H -4.67 6.64 17.42", "H -4.98 6.03 15.04"]}, "run_times": ["rev-vdW-DF2 relaxation of a molecule in VASP, with the learned potential PET-MAD-S choosing the steps, 2 runs (25 atoms): 323 to 347 s each on 32 vCPUs (AMD EPYC).", "single points of a molecule in VASP, in rev-vdW-DF2, optB88-vdW, BEEF-vdW (25 atoms): 504 s on 32 vCPUs (AMD EPYC).", "single points of a molecule in VASP, in r²SCAN+rVV10 (25 atoms): 459 s on 32 vCPUs (AMD EPYC).", "rev-vdW-DF2 relaxation of a molecule in VASP, with the learned potential PET-MAD-S choosing the steps (2 atoms): 160 s on 8 vCPUs (AMD EPYC).", "single points of a molecule in VASP, in rev-vdW-DF2, optB88-vdW, BEEF-vdW (2 atoms): 206 s on 8 vCPUs (AMD EPYC).", "single points of a molecule in VASP, in r²SCAN+rVV10 (2 atoms): 183 s on 8 vCPUs (AMD EPYC).", "search over packings with the learned potential PET-MAD-S and D3, 18 runs (40 to 76 atoms): 193 to 585 s each on 32 vCPUs (AMD EPYC, Intel Xeon).", "rev-vdW-DF2 relaxation in VASP, with the learned potential PET-MAD-S choosing the steps, 14 runs (68 to 76 atoms): 615 to 4,311 s each on 32 vCPUs (AMD EPYC, Intel Xeon).", "rev-vdW-DF2 relaxation in VASP, with the learned potential PET-MAD-S choosing the steps, 10 runs (20 to 28 atoms): 721 to 1,962 s each on 16 vCPUs (AMD EPYC, Intel Xeon).", "single points in VASP, in rev-vdW-DF2, optB88-vdW, BEEF-vdW, 5 runs (68 to 76 atoms): 1,699 to 2,524 s each on 32 vCPUs (AMD EPYC, Intel Xeon).", "single points in VASP, in r²SCAN+rVV10, 6 runs (20 to 76 atoms): 2,623 to 5,117 s each on 32 vCPUs (AMD EPYC, Intel Xeon).", "single points in VASP, in rev-vdW-DF2, with spin, 3 runs (68 to 76 atoms): 502 to 1,280 s each on 32 vCPUs (AMD EPYC).", "single points in VASP, in rev-vdW-DF2, optB88-vdW, BEEF-vdW, 5 runs (20 to 28 atoms): 1,838 to 3,201 s each on 16 vCPUs (AMD EPYC, Intel Xeon)."]}